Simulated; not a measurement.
{"material": "I4/mmm Ba₂ZrO₄(001) on F-43m CdTe(100)", "family": "junctions of semiconductors and insulators", "design": {"substrate": "CdTe", "film": "Ba2ZrO4", "fit": 1}, "method": "One abrupt interface between two stoichiometric slabs in vacuum, at 0 K, with the film strained to the substrate. Indices are on the axes of each space group's standard setting. Each crystal was relaxed beforehand in r²SCAN+rVV10 in VASP. The learned potential PET-MAD ranked its faces and endings, and with D3 chose the arrangement, and but for magnetic metals and some other magnets set the film's thinning and inner displacements and each slab's far face, which DFT holds as they are. r²SCAN+rVV10 in our DFT code (PAW, 480 eV, dipole correction) relaxed up to 6 Å on each side of the interface, and the same atoms of each slab alone, for up to three pairs of endings. The values are those of the pair with the highest work of separation less the cost of its two cuts, which is the potential's less what the bare slabs gain in DFT. Band edges are those of the unstrained bulk crystals in HSE06, plus any spin–orbit shift from r²SCAN in VASP, lined up by the atoms' potentials in each slab's middle, and followed to the interface along any field there.", "check_against_measurements": {"summary": "The valence offsets were compared with published measurements on 103 pairs, whatever face was measured, and the conduction offsets on 40, many of them derived from measured gaps. They were 0.91 and 0.93 eV off (root mean square). Half of the valence offsets were within 0.38 eV, but 19 missed by over 1 eV, and the worst by 3.9 eV. Sorted afterwards, those with a face that is said to be made neutral by a partly filled plane, or with a warning of a field, did no better than predicting no change, and those with a gap of over 6 eV were about 1.2 eV off. The work and the dipole are unchecked. About a fifth of the library was added after this comparison: most of its magnets, ordered alloys and semimetals, every crystal of over 24 atoms, and those with Pr, Nd or a noble gas.", "properties": {"valence offset": {"bar": "missed, with a mean error in a change of 0.92 eV, against a bar of 0.35 and 1.76 for predicting no change", "least_change_taken_as_resolved": "0.95 eV"}, "conduction offset": {"bar": "missed, with a mean error in a change of 0.70 eV, against a bar of 0.35 and 1.42 for predicting no change", "least_change_taken_as_resolved": "0.95 eV"}}}, "known_limit": "Our DFT code often warns that a k-mesh, which is shifted off Γ, lacks the crystal's symmetry. For 107 bulk crystals with that warning, the HSE06 gaps were within 0.1 eV of VASP's. Its effect on the slabs is untested.", "warnings": ["Nothing tests how far the two crystals would react in time, or whether this interface could be grown. Other faces, endings or oxygen contents can give very different values."], "caution": "Some of these results are doubtful; see the notes after them.", "substrate": {"formula": "CdTe", "space_group": "F-43m", "lattice_lengths_A": [6.527, 6.527, 6.527], "face": "(100)", "cells_in_the_ending": 2, "outer_planes_before_relaxing": "Cd, Te₂ at 1.6 Å", "on_the_relaxed_bare_face": "each element's outermost atom lies at a depth of 0.0 Å for Cd and 0.0 Å for Te", "hse06_gap_eV": 1.29, "r2scan_rvv10_gap_without_spin_orbit_coupling_eV": 1.17, "spin_orbit_coupling_included": true, "bare_ionisation_energy_eV": 5.3, "bare_electron_affinity_eV": 4.01}, "film": {"formula": "Ba2ZrO4", "space_group": "I4/mmm", "lattice_lengths_A": [4.182, 4.182, 13.431], "face": "(001)", "cells_in_the_ending": 1, "outer_planes_before_relaxing": "BaO, ZrO₂ at 2.1 Å", "on_the_relaxed_bare_face": "each element's outermost atom lies at a depth of 0.0 Å for O, 0.1 Å for Ba and 2.1 Å for Zr", "note": "The lattice lengths are the unstrained crystal's, and the bare levels the strained film's.", "hse06_gap_eV": 4.61, "r2scan_rvv10_gap_without_spin_orbit_coupling_eV": 3.61, "spin_orbit_coupling_included": true, "bare_ionisation_energy_eV": 4.68, "bare_electron_affinity_eV": 0.07}, "fit": "5 cells of Ba₂ZrO₄(001) on 4 of CdTe(100), with [120] along [01-1], in 85.2 Å² and 161 atoms; the film is strained by −1.3% and −1.3% in the plane and +1.1% along its normal", "values": {"valence_offset_eV": -1.72, "conduction_offset_eV": 1.6, "work_of_separation_J_per_m2": 0.62, "shortest_distance_across_A": 2.18, "interface_dipole_eV": -2.35, "alignment": "straddling (type I), with the lower conduction edge in CdTe and the higher valence edge in CdTe"}, "standard_errors": {}, "definitions": {"valence_offset_eV": "The film's valence edge less the substrate's.", "conduction_offset_eV": "The film's conduction edge less the substrate's.", "work_of_separation_J_per_m2": "The energy to part the interface into two relaxed slabs, with the film still strained.", "shortest_distance_across_A": "The shortest distance between an atom of the substrate and one of the film.", "interface_dipole_eV": "How far joining raises the film's levels against the substrate's, from where a common vacuum level puts them."}, "search": ["the learned potential PET-MAD, with D3's dispersion, relaxed 32 placings of 2 pairs of endings, and has a work of separation of 0.62 J/m² for this one", "CdTe(100) is made neutral by a partly filled outer plane, and ends, before relaxing and in 2 cells of its face, in Cd, Te₂ at 1.6 Å", "Ba₂ZrO₄ ends, before relaxing and in one cell of its face, in BaO, ZrO₂ at 2.1 Å"], "other_endings": ["in the same DFT with CdTe ending in Te, Cd₂ at 1.6 Å, which ranks 0.57 J/m² behind: valence offset −0.62 eV, conduction offset +2.69 eV, dipole −2.23 eV and work of separation 0.30 J/m², with a bare ionisation energy of 6.28 eV for CdTe and O–Te nearest across (its joined cell's furthest atom, of Te, moved 1.22 Å; less sure, for a rearranged joined cell)"], "bonding": "shortest distance across 2.18 Å (O–Cd, the film's atom first); contacts within 1.17 times their covalent radii and 0.7 Å of both atoms' shortest: O–Cd 2.3 per nm² at 2.18 Å, Ba–Te 7.0 per nm² at 3.48–3.92 Å", "structure": {"cell_A": [[0.0, 9.23, 0.0], [-9.23, 0.0, 0.0], [0.0, 0.0, 53.76]], "symbols": "Cd Te Te Cd Cd Te Te Cd Cd Te Te Cd Cd Te Te Cd Cd Te Te Cd Cd Te Te Cd Cd Te Te Cd Cd Te Te Cd Cd Te Te Cd Cd Te Te Cd Cd Te Te Cd Cd Te Te Cd Cd Te Te Cd Cd Te Te Cd O Ba Zr O O Ba O O Ba Zr O O Ba O O Ba Zr O O Ba O O Ba Zr O O Ba O O Ba Zr O O Ba O O Ba Zr O O Ba O O Ba Zr O O Ba O O Ba Zr O O Ba O O Ba Zr O O Ba O O Ba Zr O O Ba O O Ba Zr O O Ba O O Ba Zr O O Ba O O Ba Zr O O Ba O O Ba Zr O O Ba O O Ba Zr O O Ba O", "substrate_atoms": 56, "positions_from_the_learned_potential_A": [[-6.93, 2.3, 6.57], [-0.32, 2.31, 6.61], [-8.91, 6.92, 6.61], [-4.61, 4.62, 8.29], [-9.23, 4.62, 8.29], [-6.92, 4.6, 9.94], [-2.31, 4.63, 9.94], [-2.31, 6.92, 11.56], [-2.31, 2.31, 11.56], [0.0, 2.31, 13.19], [-0.0, 6.92, 13.19], [-0.0, 0.0, 14.82], [0.0, 4.62, 14.82], [-6.92, 4.62, 16.46], [-2.31, 4.62, 16.46], [-2.31, 6.92, 18.09], [-2.31, 2.31, 18.09], [-0.0, 2.31, 19.72], [-0.0, 6.92, 19.72], [-0.0, 0.0, 21.35], [0.0, 4.62, 21.35], [-6.92, 4.59, 23.05], [-2.3, 4.5, 22.93], [-6.79, 2.32, 24.8], [-7.0, 6.97, 24.6], [-9.22, 2.38, 26.41], [-0.22, 7.38, 26.08], [-0.83, 4.92, 27.14], [-2.31, 6.92, 6.57], [-4.94, 6.93, 6.61], [-4.3, 2.31, 6.61], [-9.23, 0.0, 8.29], [-4.62, 0.0, 8.29], [-2.31, 9.22, 9.94], [-6.92, 0.01, 9.94], [-6.92, 2.31, 11.56], [-6.92, 6.92, 11.56], [-4.62, 6.92, 13.19], [-4.62, 2.31, 13.19], [-4.62, 4.62, 14.82], [-4.62, 0.0, 14.82], [-2.31, 0.0, 16.46], [-6.92, 0.0, 16.46], [-6.92, 2.31, 18.09], [-6.92, 6.92, 18.09], [-4.62, 6.92, 19.72], [-4.62, 2.31, 19.72], [-4.62, 4.62, 21.35], [-4.62, 0.0, 21.35], [-2.31, 0.03, 22.92], [-6.92, 0.08, 23.03], [-2.44, 6.87, 24.36], [-2.21, 2.26, 24.65], [-4.62, 6.52, 26.13], [-4.39, 2.18, 26.45], [-3.49, 8.82, 27.14], [-8.66, 1.26, 47.19], [-5.88, 0.34, 47.08], [-8.65, 1.26, 45.11], [-7.74, 8.64, 45.1], [-6.81, 2.18, 45.1], [-5.88, 0.34, 43.07], [-8.65, 1.27, 42.95], [-5.88, 0.34, 40.45], [-8.65, 1.26, 40.33], [-5.88, 0.34, 38.32], [-6.81, 2.18, 38.31], [-7.73, 8.64, 38.32], [-8.65, 1.26, 36.3], [-5.88, 0.34, 36.18], [-8.76, 1.26, 33.74], [-5.87, 0.31, 33.56], [-8.65, 1.27, 31.59], [-7.73, 8.64, 31.66], [-6.81, 2.18, 31.73], [-5.99, 0.44, 29.48], [-8.49, 1.17, 29.56], [-4.97, 3.11, 47.19], [-2.18, 2.19, 47.08], [-4.96, 3.11, 45.11], [-4.05, 1.26, 45.1], [-3.11, 4.03, 45.1], [-2.19, 2.19, 43.07], [-4.96, 3.11, 42.95], [-2.19, 2.19, 40.45], [-4.96, 3.11, 40.33], [-2.19, 2.18, 38.32], [-3.11, 4.03, 38.31], [-4.03, 1.26, 38.32], [-4.96, 3.11, 36.3], [-2.19, 2.18, 36.18], [-4.84, 3.1, 33.73], [-2.19, 2.19, 33.54], [-4.95, 3.1, 31.58], [-4.05, 1.24, 31.48], [-3.09, 4.01, 31.43], [-2.13, 2.18, 29.46], [-5.17, 3.18, 29.56], [-6.81, 6.8, 47.19], [-4.03, 5.88, 47.08], [-6.81, 6.8, 45.11], [-5.89, 4.95, 45.1], [-4.96, 7.72, 45.1], [-4.04, 5.88, 43.07], [-6.81, 6.8, 42.95], [-4.04, 5.88, 40.45], [-6.8, 6.8, 40.33], [-4.04, 5.88, 38.32], [-4.96, 7.72, 38.31], [-5.88, 4.95, 38.32], [-6.8, 6.8, 36.3], [-4.04, 5.88, 36.18], [-6.78, 6.81, 33.73], [-4.04, 5.88, 33.54], [-6.8, 6.8, 31.54], [-5.87, 4.96, 31.68], [-4.95, 7.72, 31.44], [-4.15, 5.78, 29.47], [-6.86, 6.72, 29.51], [-3.12, 8.65, 47.19], [-0.34, 7.73, 47.08], [-3.12, 8.65, 45.11], [-2.2, 6.8, 45.1], [-1.27, 0.34, 45.1], [-0.34, 7.72, 43.07], [-3.12, 8.65, 42.95], [-0.34, 7.72, 40.45], [-3.11, 8.65, 40.33], [-0.34, 7.72, 38.32], [-1.27, 0.34, 38.31], [-2.19, 6.8, 38.32], [-3.11, 8.65, 36.3], [-0.34, 7.72, 36.18], [-3.12, 8.6, 33.59], [-0.34, 7.73, 33.55], [-3.12, 8.64, 31.47], [-2.19, 6.8, 31.37], [-1.28, 0.35, 31.5], [-0.23, 7.8, 29.5], [-3.05, 8.75, 29.28], [-1.27, 4.95, 47.19], [-7.72, 4.03, 47.08], [-1.27, 4.96, 45.11], [-0.35, 3.1, 45.1], [-8.65, 5.87, 45.1], [-7.73, 4.03, 43.07], [-1.27, 4.96, 42.95], [-7.73, 4.03, 40.45], [-1.27, 4.95, 40.33], [-7.73, 4.03, 38.32], [-8.65, 5.88, 38.31], [-0.34, 3.1, 38.32], [-1.26, 4.95, 36.3], [-7.73, 4.03, 36.18], [-1.32, 4.97, 33.6], [-7.73, 4.06, 33.56], [-1.27, 4.97, 31.49], [-0.34, 3.12, 31.48], [-8.66, 5.87, 31.56], [-7.63, 3.99, 29.51], [-1.25, 4.91, 29.29]], "relaxed_positions_A": [[-6.93, 2.3, 6.57], [-0.32, 2.31, 6.61], [-8.91, 6.92, 6.61], [-4.61, 4.62, 8.29], [-9.23, 4.62, 8.29], [-6.92, 4.6, 9.94], [-2.31, 4.63, 9.94], [-2.31, 6.92, 11.56], [-2.31, 2.31, 11.56], [0.0, 2.31, 13.19], [0.0, 6.92, 13.19], [0.0, 0.0, 14.82], [0.0, 4.62, 14.82], [-6.92, 4.62, 16.46], [-2.31, 4.62, 16.46], [-2.31, 6.92, 18.09], [-2.31, 2.31, 18.09], [0.0, 2.31, 19.72], [0.0, 6.92, 19.72], [0.0, 0.0, 21.35], [0.0, 4.62, 21.35], [-6.92, 4.57, 23.03], [-2.3, 4.52, 22.92], [-6.83, 2.3, 24.79], [-6.96, 6.94, 24.59], [-9.26, 2.33, 26.38], [-0.15, 7.32, 26.1], [-0.85, 4.88, 27.18], [-2.31, 6.92, 6.57], [-4.94, 6.93, 6.61], [-4.3, 2.31, 6.61], [-9.23, 0.0, 8.29], [-4.62, 0.0, 8.29], [-2.31, 9.22, 9.94], [-6.92, 0.01, 9.94], [-6.92, 2.31, 11.56], [-6.92, 6.92, 11.56], [-4.62, 6.92, 13.19], [-4.62, 2.31, 13.19], [-4.62, 4.62, 14.82], [-4.62, 0.0, 14.82], [-2.31, 0.0, 16.46], [-6.92, 0.0, 16.46], [-6.92, 2.31, 18.09], [-6.92, 6.92, 18.09], [-4.62, 6.92, 19.72], [-4.62, 2.31, 19.72], [-4.62, 4.62, 21.35], [-4.62, 0.0, 21.35], [-2.31, 0.02, 22.92], [-6.92, 0.05, 23.02], [-2.39, 6.88, 24.39], [-2.25, 2.27, 24.62], [-4.59, 6.5, 26.13], [-4.42, 2.19, 26.42], [-3.55, 8.84, 27.18], [-8.67, 1.27, 47.23], [-5.88, 0.35, 47.13], [-8.66, 1.27, 45.15], [-7.75, 8.65, 45.15], [-6.81, 2.19, 45.15], [-5.89, 0.35, 43.12], [-8.66, 1.28, 42.99], [-5.89, 0.35, 40.49], [-8.66, 1.27, 40.37], [-5.89, 0.35, 38.36], [-6.81, 2.19, 38.36], [-7.73, 8.65, 38.36], [-8.66, 1.27, 36.35], [-5.89, 0.35, 36.23], [-8.75, 1.28, 33.76], [-5.88, 0.33, 33.6], [-8.66, 1.29, 31.61], [-7.73, 8.65, 31.68], [-6.81, 2.19, 31.73], [-6.0, 0.41, 29.53], [-8.5, 1.2, 29.59], [-4.97, 3.12, 47.23], [-2.19, 2.2, 47.13], [-4.97, 3.12, 45.15], [-4.05, 1.27, 45.15], [-3.12, 4.04, 45.15], [-2.2, 2.19, 43.12], [-4.97, 3.12, 42.99], [-2.2, 2.19, 40.49], [-4.96, 3.12, 40.37], [-2.2, 2.19, 38.36], [-3.12, 4.04, 38.36], [-4.04, 1.27, 38.36], [-4.96, 3.12, 36.35], [-2.2, 2.19, 36.23], [-4.86, 3.11, 33.76], [-2.2, 2.2, 33.58], [-4.96, 3.11, 31.61], [-4.05, 1.25, 31.5], [-3.1, 4.03, 31.5], [-2.17, 2.19, 29.5], [-5.15, 3.2, 29.59], [-6.82, 6.81, 47.23], [-4.04, 5.89, 47.13], [-6.81, 6.81, 45.15], [-5.9, 4.96, 45.15], [-4.97, 7.73, 45.15], [-4.04, 5.89, 43.12], [-6.82, 6.81, 42.99], [-4.04, 5.89, 40.49], [-6.81, 6.81, 40.37], [-4.04, 5.89, 38.36], [-4.97, 7.73, 38.36], [-5.89, 4.96, 38.36], [-6.81, 6.81, 36.35], [-4.04, 5.89, 36.23], [-6.8, 6.82, 33.75], [-4.05, 5.88, 33.59], [-6.81, 6.81, 31.57], [-5.88, 4.97, 31.69], [-4.95, 7.74, 31.5], [-4.14, 5.81, 29.53], [-6.84, 6.78, 29.54], [-3.13, 8.65, 47.23], [-0.35, 7.74, 47.13], [-3.12, 8.66, 45.15], [-2.21, 6.81, 45.15], [-1.28, 0.35, 45.15], [-0.35, 7.73, 43.12], [-3.12, 8.66, 42.99], [-0.35, 7.73, 40.49], [-3.12, 8.66, 40.37], [-0.35, 7.73, 38.36], [-1.28, 0.35, 38.36], [-2.2, 6.81, 38.36], [-3.12, 8.66, 36.35], [-0.35, 7.73, 36.23], [-3.11, 8.62, 33.63], [-0.34, 7.74, 33.58], [-3.12, 8.65, 31.54], [-2.2, 6.81, 31.4], [-1.29, 0.36, 31.52], [-0.26, 7.81, 29.55], [-3.07, 8.75, 29.3], [-1.28, 4.96, 47.23], [-7.73, 4.04, 47.13], [-1.28, 4.96, 45.15], [-0.36, 3.11, 45.15], [-8.66, 5.88, 45.15], [-7.74, 4.04, 43.12], [-1.28, 4.97, 42.99], [-7.74, 4.04, 40.49], [-1.27, 4.96, 40.37], [-7.74, 4.04, 38.36], [-8.66, 5.89, 38.36], [-0.35, 3.11, 38.36], [-1.27, 4.96, 36.35], [-7.74, 4.04, 36.23], [-1.31, 4.99, 33.64], [-7.73, 4.06, 33.6], [-1.27, 4.97, 31.55], [-0.34, 3.14, 31.51], [-8.67, 5.89, 31.56], [-7.62, 4.01, 29.53], [-1.3, 4.91, 29.31]], "largest_force_eV_per_A": 0.058}, "notes_on_the_results": {"warnings": ["CdTe's bare levels, and so the dipole, are those of its partly filled plane, and may be far from a real surface's. So may the line-up, where the crystals hardly bond.", "The joined cell has rearranged, moving an atom of Cd in CdTe by 1.3 Å, and another search could end elsewhere.", "Alone, the slab of CdTe has rearranged, moving an atom of Cd by 1.5 Å. Its bare levels are that slab's, and the work is measured against it."]}, "run_times": ["structure search with the learned potential PET-MAD and D3 (161 atoms): 395 s on 16 vCPUs (AMD EPYC).", "r²SCAN+rVV10 potentials and edges of a bulk crystal in our DFT code, 2 runs (2 to 7 atoms): 4 to 8 s each on 16 vCPUs (AMD EPYC).", "HSE06 band edges of a bulk crystal in our DFT code, 2 runs (2 to 7 atoms): 9 s each on 16 vCPUs (AMD EPYC).", "r²SCAN+rVV10 relaxation of a slab in our DFT code, 5 runs (56 to 161 atoms): 42 to 3,343 s each on 16 vCPUs (AMD EPYC, Intel Xeon).", "r²SCAN+rVV10 single point of a slab in our DFT code, 5 runs (56 to 161 atoms): 20 to 330 s each on 16 vCPUs (AMD EPYC, Intel Xeon)."]}